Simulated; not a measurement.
{"series": "Selective deposition: Hf(OtBu)₄ [tetrakis(tert-butoxo)hafnium] on a layer of each inhibitor on amorphous Si₃N₄ with 4.3 NH₂ and 4.3 NH per nm²", "what_changes": "the inhibitor", "about": "These values are gathered from the members' own records, and the series may have further members that aren't given here. A pair of members is compared in the methods that have both. The methods disagree on it if two put it in opposite orders, each by more than any stated margin, and it's otherwise too close to tell if one is within that margin. Signs are counted likewise. A percentage is null where the mean size is within the margin. Agreement between methods doesn't show that they're right.", "quantities": [{"quantity": "the whole precursor's adsorption energy on the full layer, in eV", "methods_and_checks": ["Plane-wave PAW DFT on slabs in the DFT code. Learned potentials proposed the structures, r²SCAN+rVV10 converged them, and any other method is a single point on those. Energies have no zero-point terms. Each member has the fastest of its searched reactions, by transition-state theory at 250 °C and 10 Pa, so the sort can change along the series. A product can fall back until its by-product leaves, or until a further step uses it up, which is assumed to take a second. An H atom that splits off an arriving molecule on a metal is assumed not to return. The layer is one packing in a small periodic cell, on an ideal slab, and a missing molecule repeats in every cell. A real layer has a range of gaps, and boundaries and dirt, and can spread aside to make room. A co-reactant can also change it, as by hydrolysing a silane's remaining ligands. So these numbers don't say whether a real film grows. No barrier in a layer has been checked against a measurement. Forty cases on layers were searched again, from another seed and with twice the effort. In r²SCAN+rVV10, 76 bound states moved by 0.06 eV on average (5% of the binding), and three were lower by 0.2 to 0.9 eV. 126 reactions' tops moved by 0.15 eV (13% of their mean distance from the gas's level): 12 were lower by 0.2 to 1.3 eV, and 14 higher by 0.2 to 1.0. So the fastest rate at 250 °C moved over a hundredfold on 17 of 75 faces. Both searches share their potentials and their rules for sites, and can miss the same path. These are calculated steps on ideal slabs, and no forecast of whether or where a film grows, even where the methods agree. A rule that we built on such steps called 22 of 50 published cases of selective deposition rightly (44%), where always saying “no selectivity” gets 25."], "members": [{"member": "AcOH [acetic acid]", "r²SCAN+rVV10": -0.97, "rev-vdW-DF2": -0.76, "optB88-vdW": -1.34, "HSE06-D3(BJ)": -0.95, "ωB97M-V": -1.13}, {"member": "Hacac [acetylacetone (enol)]", "r²SCAN+rVV10": -1.01, "rev-vdW-DF2": -0.89, "optB88-vdW": -1.4, "HSE06-D3(BJ)": -1.0, "ωB97M-V": -1.16}, {"member": "butanal", "r²SCAN+rVV10": -1.42, "rev-vdW-DF2": -1.23, "optB88-vdW": -1.86, "HSE06-D3(BJ)": -1.52, "ωB97M-V": -1.64}], "agreement": {"margin": 0.1, "all methods": {"on_each_member's_sign": {"agree": 3, "disagree": 0}, "on_each_pair's_order": {"agree": 2, "disagree": 0, "too_close_to_tell": 1}}, "rev-vdW-DF2 against r²SCAN+rVV10": {"on_each_member's_sign": {"agree": 3, "disagree": 0}, "on_each_pair's_order": {"agree": 2, "disagree": 0, "too_close_to_tell": 1}, "mean_difference": 0.173, "mean_absolute_difference_as_percent_of_the_mean_size": 15.3, "mean_absolute_difference_in_changes_between_members_as_percent_of_their_mean_size": 20.0}, "optB88-vdW against r²SCAN+rVV10": {"on_each_member's_sign": {"agree": 3, "disagree": 0}, "on_each_pair's_order": {"agree": 2, "disagree": 0, "too_close_to_tell": 1}, "mean_difference": -0.4, "mean_absolute_difference_as_percent_of_the_mean_size": 35.3, "mean_absolute_difference_in_changes_between_members_as_percent_of_their_mean_size": 15.6}, "HSE06-D3(BJ) against r²SCAN+rVV10": {"on_each_member's_sign": {"agree": 3, "disagree": 0}, "on_each_pair's_order": {"agree": 2, "disagree": 0, "too_close_to_tell": 1}, "mean_difference": -0.0233, "mean_absolute_difference_as_percent_of_the_mean_size": 3.8, "mean_absolute_difference_in_changes_between_members_as_percent_of_their_mean_size": 26.7}, "ωB97M-V against r²SCAN+rVV10": {"on_each_member's_sign": {"agree": 3, "disagree": 0}, "on_each_pair's_order": {"agree": 2, "disagree": 0, "too_close_to_tell": 1}, "mean_difference": -0.177, "mean_absolute_difference_as_percent_of_the_mean_size": 15.6, "mean_absolute_difference_in_changes_between_members_as_percent_of_their_mean_size": 15.6}}}, {"quantity": "the energy of the fastest reaction's top on the full layer, from the reactants, in eV", "methods_and_checks": ["Plane-wave PAW DFT on slabs in the DFT code. Learned potentials proposed the structures, r²SCAN+rVV10 converged them, and any other method is a single point on those. Energies have no zero-point terms. Each member has the fastest of its searched reactions, by transition-state theory at 250 °C and 10 Pa, so the sort can change along the series. A product can fall back until its by-product leaves, or until a further step uses it up, which is assumed to take a second. An H atom that splits off an arriving molecule on a metal is assumed not to return. The layer is one packing in a small periodic cell, on an ideal slab, and a missing molecule repeats in every cell. A real layer has a range of gaps, and boundaries and dirt, and can spread aside to make room. A co-reactant can also change it, as by hydrolysing a silane's remaining ligands. So these numbers don't say whether a real film grows. No barrier in a layer has been checked against a measurement. Forty cases on layers were searched again, from another seed and with twice the effort. In r²SCAN+rVV10, 76 bound states moved by 0.06 eV on average (5% of the binding), and three were lower by 0.2 to 0.9 eV. 126 reactions' tops moved by 0.15 eV (13% of their mean distance from the gas's level): 12 were lower by 0.2 to 1.3 eV, and 14 higher by 0.2 to 1.0. So the fastest rate at 250 °C moved over a hundredfold on 17 of 75 faces. Both searches share their potentials and their rules for sites, and can miss the same path. These are calculated steps on ideal slabs, and no forecast of whether or where a film grows, even where the methods agree. A rule that we built on such steps called 22 of 50 published cases of selective deposition rightly (44%), where always saying “no selectivity” gets 25."], "members": [{"member": "AcOH [acetic acid]", "note": "N–H* + Hf(OtBu)₄ → N–Hf(OtBu)₃* + tBuOH. Its top is a constrained structure, and no saddle.", "r²SCAN+rVV10": 1.56, "rev-vdW-DF2": 1.99, "optB88-vdW": 1.28, "HSE06-D3(BJ)": 1.87, "ωB97M-V": 1.22}, {"member": "Hacac [acetylacetone (enol)]", "note": "[C₅H₇O₂]* + Hf(OtBu)₄ → OtBu* + [C₅H₇O₂]Hf(OtBu)₃, where the inhibitor's group is in square brackets. Its top is a constrained structure, and no saddle.", "rev-vdW-DF2": 6.45, "optB88-vdW": 5.84, "HSE06-D3(BJ)": 6.54, "ωB97M-V": 5.81}, {"member": "butanal", "note": "N–H* + Hf(OtBu)₄ → N–Hf(OtBu)₃* + tBuOH.", "rev-vdW-DF2": -0.43, "optB88-vdW": -1.1, "HSE06-D3(BJ)": -0.81, "ωB97M-V": -1.01}]}, {"quantity": "the whole precursor's adsorption energy on the layer with one molecule missing, in eV", "methods_and_checks": ["Plane-wave PAW DFT on slabs in the DFT code. Learned potentials proposed the structures, r²SCAN+rVV10 converged them, and any other method is a single point on those. Energies have no zero-point terms. Each member has the fastest of its searched reactions, by transition-state theory at 250 °C and 10 Pa, so the sort can change along the series. A product can fall back until its by-product leaves, or until a further step uses it up, which is assumed to take a second. An H atom that splits off an arriving molecule on a metal is assumed not to return. The layer is one packing in a small periodic cell, on an ideal slab, and a missing molecule repeats in every cell. A real layer has a range of gaps, and boundaries and dirt, and can spread aside to make room. A co-reactant can also change it, as by hydrolysing a silane's remaining ligands. So these numbers don't say whether a real film grows. No barrier in a layer has been checked against a measurement. Forty cases on layers were searched again, from another seed and with twice the effort. In r²SCAN+rVV10, 76 bound states moved by 0.06 eV on average (5% of the binding), and three were lower by 0.2 to 0.9 eV. 126 reactions' tops moved by 0.15 eV (13% of their mean distance from the gas's level): 12 were lower by 0.2 to 1.3 eV, and 14 higher by 0.2 to 1.0. So the fastest rate at 250 °C moved over a hundredfold on 17 of 75 faces. Both searches share their potentials and their rules for sites, and can miss the same path. These are calculated steps on ideal slabs, and no forecast of whether or where a film grows, even where the methods agree. A rule that we built on such steps called 22 of 50 published cases of selective deposition rightly (44%), where always saying “no selectivity” gets 25."], "members": [{"member": "AcOH [acetic acid]", "r²SCAN+rVV10": -1.33, "rev-vdW-DF2": -1.04, "optB88-vdW": -1.59, "HSE06-D3(BJ)": -1.24, "ωB97M-V": -1.5}, {"member": "Hacac [acetylacetone (enol)]", "r²SCAN+rVV10": -1.44, "rev-vdW-DF2": -1.2, "optB88-vdW": -1.73, "HSE06-D3(BJ)": -1.32, "ωB97M-V": -1.55}], "agreement": {"margin": 0.1, "all methods": {"on_each_member's_sign": {"agree": 2, "disagree": 0}, "on_each_pair's_order": {"agree": 0, "disagree": 0, "too_close_to_tell": 1}}, "rev-vdW-DF2 against r²SCAN+rVV10": {"on_each_member's_sign": {"agree": 2, "disagree": 0}, "on_each_pair's_order": {"agree": 1, "disagree": 0}, "mean_difference": 0.265, "mean_absolute_difference_as_percent_of_the_mean_size": 19.1, "mean_absolute_difference_in_changes_between_members_as_percent_of_their_mean_size": 45.5}, "optB88-vdW against r²SCAN+rVV10": {"on_each_member's_sign": {"agree": 2, "disagree": 0}, "on_each_pair's_order": {"agree": 1, "disagree": 0}, "mean_difference": -0.275, "mean_absolute_difference_as_percent_of_the_mean_size": 19.9, "mean_absolute_difference_in_changes_between_members_as_percent_of_their_mean_size": 27.3}, "HSE06-D3(BJ) against r²SCAN+rVV10": {"on_each_member's_sign": {"agree": 2, "disagree": 0}, "on_each_pair's_order": {"agree": 0, "disagree": 0, "too_close_to_tell": 1}, "mean_difference": 0.105, "mean_absolute_difference_as_percent_of_the_mean_size": 7.6, "mean_absolute_difference_in_changes_between_members_as_percent_of_their_mean_size": 27.3}, "ωB97M-V against r²SCAN+rVV10": {"on_each_member's_sign": {"agree": 2, "disagree": 0}, "on_each_pair's_order": {"agree": 0, "disagree": 0, "too_close_to_tell": 1}, "mean_difference": -0.14, "mean_absolute_difference_as_percent_of_the_mean_size": 10.1, "mean_absolute_difference_in_changes_between_members_as_percent_of_their_mean_size": 54.5}}}, {"quantity": "the energy of the fastest reaction's top on the layer with one molecule missing, from the reactants, in eV", "methods_and_checks": ["Plane-wave PAW DFT on slabs in the DFT code. Learned potentials proposed the structures, r²SCAN+rVV10 converged them, and any other method is a single point on those. Energies have no zero-point terms. Each member has the fastest of its searched reactions, by transition-state theory at 250 °C and 10 Pa, so the sort can change along the series. A product can fall back until its by-product leaves, or until a further step uses it up, which is assumed to take a second. An H atom that splits off an arriving molecule on a metal is assumed not to return. The layer is one packing in a small periodic cell, on an ideal slab, and a missing molecule repeats in every cell. A real layer has a range of gaps, and boundaries and dirt, and can spread aside to make room. A co-reactant can also change it, as by hydrolysing a silane's remaining ligands. So these numbers don't say whether a real film grows. No barrier in a layer has been checked against a measurement. Forty cases on layers were searched again, from another seed and with twice the effort. In r²SCAN+rVV10, 76 bound states moved by 0.06 eV on average (5% of the binding), and three were lower by 0.2 to 0.9 eV. 126 reactions' tops moved by 0.15 eV (13% of their mean distance from the gas's level): 12 were lower by 0.2 to 1.3 eV, and 14 higher by 0.2 to 1.0. So the fastest rate at 250 °C moved over a hundredfold on 17 of 75 faces. Both searches share their potentials and their rules for sites, and can miss the same path. These are calculated steps on ideal slabs, and no forecast of whether or where a film grows, even where the methods agree. A rule that we built on such steps called 22 of 50 published cases of selective deposition rightly (44%), where always saying “no selectivity” gets 25."], "members": [{"member": "AcOH [acetic acid]", "note": "N–H* + Hf(OtBu)₄ → N–Hf(OtBu)₃* + tBuOH.", "r²SCAN+rVV10": 0.89, "rev-vdW-DF2": 1.25, "optB88-vdW": 0.56, "HSE06-D3(BJ)": 1.08, "ωB97M-V": 0.6}, {"member": "Hacac [acetylacetone (enol)]", "note": "N–H* + Hf(OtBu)₄ → N–Hf(OtBu)₃* + tBuOH.", "r²SCAN+rVV10": 2.59, "rev-vdW-DF2": 2.96, "optB88-vdW": 2.21, "HSE06-D3(BJ)": 2.92, "ωB97M-V": 2.29}], "agreement": {"margin": 0.1, "all methods": {"on_each_member's_sign": {"agree": 2, "disagree": 0}, "on_each_pair's_order": {"agree": 1, "disagree": 0}}, "rev-vdW-DF2 against r²SCAN+rVV10": {"on_each_member's_sign": {"agree": 2, "disagree": 0}, "on_each_pair's_order": {"agree": 1, "disagree": 0}, "mean_difference": 0.365, "mean_absolute_difference_as_percent_of_the_mean_size": 21.0, "mean_absolute_difference_in_changes_between_members_as_percent_of_their_mean_size": 0.6}, "optB88-vdW against r²SCAN+rVV10": {"on_each_member's_sign": {"agree": 2, "disagree": 0}, "on_each_pair's_order": {"agree": 1, "disagree": 0}, "mean_difference": -0.355, "mean_absolute_difference_as_percent_of_the_mean_size": 20.4, "mean_absolute_difference_in_changes_between_members_as_percent_of_their_mean_size": 2.9}, "HSE06-D3(BJ) against r²SCAN+rVV10": {"on_each_member's_sign": {"agree": 2, "disagree": 0}, "on_each_pair's_order": {"agree": 1, "disagree": 0}, "mean_difference": 0.26, "mean_absolute_difference_as_percent_of_the_mean_size": 14.9, "mean_absolute_difference_in_changes_between_members_as_percent_of_their_mean_size": 8.2}, "ωB97M-V against r²SCAN+rVV10": {"on_each_member's_sign": {"agree": 2, "disagree": 0}, "on_each_pair's_order": {"agree": 1, "disagree": 0}, "mean_difference": -0.295, "mean_absolute_difference_as_percent_of_the_mean_size": 17.0, "mean_absolute_difference_in_changes_between_members_as_percent_of_their_mean_size": 0.6}}}]}